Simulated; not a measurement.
{"formula": "CsOsF8", "space_group": "P4/nmm", "property": "effective masses", "method": {"name": "r²SCAN without spin–orbit coupling or phonons, as the bare bands' conductivity masses, averaged over each edge's carriers at 300 K", "program": "The DFT code and BoltzTraP2 26.3.1"}, "notes": ["A carrier's mass is the harmonic mean over directions.", "The distance to the next band is the least at one k-point, among the states within 0.1 eV of the edge.", "Spin–orbit coupling on its heavy atoms can change the masses markedly.", "The moments are held in their order, which a real crystal may have lost at 300 K. Another order, even of nearly the same energy, can halve or double a heavy mass.", "Values are capped at 50 mₑ. A heavier mass is only rough, and the interpolation's noise can make it far too light.", "The remaining notes are on the crystal's structure and ground state.", "The magnetic orders were compared without spin–orbit coupling, which is strong on Os, and can change which is lowest.", "r²SCAN can choose the wrong magnetic order, or give one to a crystal that really has none."], "caution": "Some of these results are doubtful; see the notes after them.", "values": {"electron_mass_mₑ": "over 50", "electron_masses_by_direction_mₑ": {"in the ab plane": "over 50", "along c": "over 50"}, "electron_density_of_states_mass_mₑ": 27, "effective_density_of_conduction_states_at_300_K_per_cm3": 3.5e+21, "distance_to_the_next_conduction_band_of_its_spin_eV": 0.0, "hole_mass_mₑ": "over 50", "hole_masses_by_direction_mₑ": {"in the ab plane": "over 50", "along c": "over 50"}, "hole_density_of_states_mass_mₑ": 24, "effective_density_of_valence_states_at_300_K_per_cm3": 2.9e+21, "distance_to_the_next_valence_band_of_its_spin_eV": 0.0}, "structure": {"origin_choice": 2, "cell": {"a": 7.862, "c": 5.094}, "sites": [["Cs", "2a", 0.75, 0.25, 0], ["Os", "2c", 0.25, 0.25, 0.3839], ["F", "8i", 0.25, 0.0449, 0.5799], ["F", "8j", 0.1054, 0.1054, 0.1823]], "relaxed_in": "r²SCAN", "starting_structure": "a guess, made by putting other elements into another crystal's structure, and relaxing or resizing it with learned potentials"}, "ground_state": {"method": "r²SCAN", "program": "dft", "energy_above_hull_meV_per_atom": 0, "magnetic_order": "antiferromagnetic"}, "notes_on_the_results": {"notes": ["Electrons: 230 mₑ in the ab plane and over 7300 along c, with a harmonic mean of 350. Their density-of-states mass, with all bands and valleys, is 26.6 mₑ. At the edge's own wavevector, the next band of its spin lies 0.03 eV higher. Among the states within 0.1 eV of the edge, that vertical distance falls to zero.", "Holes: 160 mₑ in the ab plane and 79 along c, with a harmonic mean of 120. Their density-of-states mass, with all bands and valleys, is 23.9 mₑ. At the edge's own wavevector, the next band of its spin lies 0.04 eV lower. Among the states within 0.1 eV of the edge, that vertical distance falls to zero.", "The gap of these bands, 1.42 eV, is well under HSE06's, 2.89, so their edges may be other states than the real ones, or have other shapes.", "The magnetic cell is twice as large as the crystal's primitive cell. That folds the bands, so the next band can be the same one, brought from another wavevector.", "The remaining notes are on the crystal's structure and ground state.", "Without a U, the gap in r²SCAN of a compound with moments on an open d shell can be several times too narrow."], "on_the_method": {"known_error": "We have no test on magnets or on bands as narrow as its electrons' and holes', whose masses depend strongly on the functional, and whose real carriers often hop as small polarons."}}, "run_times": {"this_property": ["r²SCAN single point with band energies, 7 runs (40 atoms, 64 k-points, spin-polarised): from 26 s (bands at 1 k-point) to 5.3 min (bands at 160 k-points) on 16 vCPUs (Intel Xeon), summing to 17 min.", "BoltzTraP2, band interpolation and Boltzmann transport (40 atoms, 8 bands, 18 irreducible k-points): 2 s on 4 vCPUs (Intel Xeon).", "Together these used 4.6 vCPU-hours."]}}